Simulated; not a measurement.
{"property": "ideal shear strength", "host": "RuAl2", "host_structure": "C54", "load": "shear on (0 0 1) along [0 1 0]", "series": ["Ideal strengths of C54 RuAl2", "The ideal strength of C54 crystals in shear on (0 0 1) along [0 1 0]"], "definition": "The crystal's (0 0 1) planes, whose normal is z, are sheared evenly towards [0 1 0], which is x, with its atoms and the other five stresses relaxed. The ideal strength is the first peak of the true stress against the engineering strain, along a path that keeps the cell's periodicity and the symmetry that the load leaves. It is an upper bound for a crystal with no defects, and real ones usually fail far below it.", "method": "r²SCAN, PBEsol and RPBE each relaxed the crystal and followed its own path, in VASP 6.6.1 (a patched build), in a cell of 6 atoms with 1,296 k-points and Gaussian smearing of 0.1 eV. All values are from plane waves to 600 eV and the PAW datasets Ru_sv_GW and Al. Stresses were corrected for the basis's Pulay stress. An optimiser of ours relaxed whatever the load's symmetry leaves free, until what was left should change the stress by about 1% or 0.02 GPa, though a point, even the peak, can be some 6% high where the crystal is about to give way. The highest point was then nudged, within that symmetry, and relaxed again more tightly. A fall of under 2% or 0.03 GPa isn't counted as a peak. The peak is the highest calculated point, so its strain can be off by half a step, and its stress can be about 2% low. HSE06 is a single point at r²SCAN's peak, on 32 k-points. Its stress is the slope of its energy along that path, with r²SCAN's change to the finer mesh added, so it only estimates its own peak. The runs had no spin, and at the highest stress a start from parallel moments found no lower state. r²SCAN's path was tested near its highest stress, and further back if it was unstable there. The test took the phonons by finite displacements (Phonopy), at the 6 wavevectors of a supercell of 36 atoms with 36 k-points, and long waves in every direction from the elastic constants under that stress. It misses instabilities at other wavevectors, and any that has healed by that strain. Wavevectors are in the conventional cell's reciprocal vectors. Gaps are those on the k-mesh. There is no spin–orbit coupling, zero-point motion or temperature.", "known_errors": "On the cases calculated so far, the main method missed its check against published measurements, most of them taken from abstracts or at second hand: a crystal's lowest limit in shear differed from the stress at an indenter's first pop-in by 38% (1.9 GPa) at the median of 22 crystals, and was the higher in 12, and the order was right in 83% of the pairs whose measurements differ by over 30%. In a sample of cases, a finer k-mesh with less smearing moved most peaks by under 1%, but several metals' by up to 7%. Where a curve pauses, the mesh can also decide whether that pause counts as the first peak, and so change the value severalfold. Single points in a second code, our DFT code, on the same structures gave most peak stresses within 2%, and all over 1 GPa within 6%. Where PBEsol's peak was estimated in the same way as HSE06's, as a test, it missed that functional's own by 1% at the median, but by over 10% in a few cases.", "peak_stress_GPa": {"r2SCAN": 20.0, "PBEsol": 18.9, "RPBE": 17.3, "HSE06": 22.0}, "agreement": "The methods span 4.7 GPa, or 24% of their mean size.", "strain_at_the_peak_percent": {"r2SCAN": 21.0, "PBEsol": 21.0, "RPBE": 21.9}, "how_the_path_ends": {"r2SCAN, PBEsol and RPBE": "The stress passes through a smooth peak."}, "earlier_instability": "In r²SCAN the path becomes unstable at very roughly 17.7% strain and 18.7 GPa, which is 93% of its highest stress, by a long elastic wave that runs along about (0, -1, 0) in x, y and z and moves the atoms along (0.1, 0, 1). The tests place it only between 18.6 and 20.0 GPa. Beyond that the crystal would leave this path. It may fail there, or turn into a less symmetric form that carries more, which wasn't followed.", "peak_stress_over_modulus_under_this_load_r2SCAN": 0.158, "unstrained_crystal": {"space_group": "Fddd (70)", "conventional_cell_to_which_the_indices_refer": {"r2SCAN": {"a_ang": 7.974, "b_ang": 4.703, "c_ang": 8.778}, "PBEsol": {"a_ang": 7.978, "b_ang": 4.703, "c_ang": 8.773}, "RPBE": {"a_ang": 8.1, "b_ang": 4.763, "c_ang": 8.883}}, "modulus_under_this_load_from_the_elastic_constants_r2SCAN_GPa": 126, "the_same_from_a_parabola_through_the_path's_first_three_points_r2SCAN_GPa": 127, "structure_r2SCAN": {"cell_ang": [[0.0, -3.987, -4.389], [2.351, 0.0, -4.389], [2.351, -3.987, 0.0]], "atoms_ang": ["Ru 0.000 0.000 0.000", "Ru 3.527 -5.981 -6.584", "Al 2.351 -2.624 -4.389", "Al 2.351 -5.350 -4.389", "Al 1.176 -3.356 -2.195", "Al 1.176 -0.631 -2.195"]}}, "path_r2SCAN": {"columns": ["strain_percent", "stress_GPa", "energy_meV_per_atom", "volume_change_percent", "strain_along_z_percent", "the_Ru–Al_bond_that_stretches_most_ang", "gap_eV"], "rows": ["0.0 | 0.0 | 0.0 | 0.0 | 0.0 | 2.568 | 0.17", "1.4 | 1.77 | 1.1 | 0.0 | 0.0 | 2.579 | 0.17", "3.5 | 4.4 | 6.6 | 0.1 | 0.0 | 2.596 | 0.14", "7.0 | 8.65 | 26.3 | 0.2 | 0.2 | 2.628 | 0.0", "10.5 | 12.6 | 58.5 | 0.5 | 0.4 | 2.663 | 0.0", "14.0 | 16.0 | 102.1 | 0.8 | 0.8 | 2.704 | 0.0", "17.5 | 18.6 | 155.3 | 1.3 | 1.3 | 2.748 | 0.0", "21.0 | 20.0 | 215.1 | 1.7 | 1.9 | 2.792 | 0.0", "24.5 | 19.3 | 278.0 | 2.1 | 2.5 | 2.836 | 0.0"]}, "tests_of_stability_r2SCAN": {"columns": ["strain_percent", "lowest_phonon", "stiffness_of_the_softest_long_wave_GPa"], "rows": ["14.0 | 3.38 THz at q = (1, 0, 0) | 62.5", "17.5 | 3.24 THz at q = (1, 0, 0) | 28.8", "21.0 | 1.42 THz at Γ | -502.8"]}, "path_PBEsol_strain_percent_and_stress_GPa": "0.0 0.0; 1.4 1.71; 3.5 4.26; 7.0 8.37; 10.5 12.1; 14.0 15.3; 17.5 17.7; 21.0 18.9; 22.8 18.8; 24.5 18.1", "path_RPBE_strain_percent_and_stress_GPa": "0.0 0.0; 1.4 1.55; 3.5 3.87; 7.0 7.6; 10.5 11.0; 14.0 13.9; 17.5 16.1; 21.0 17.3; 21.9 17.3; 22.8 17.3; 23.6 17.0; 24.5 16.5", "at_the_highest_stress_r2SCAN": {"space_group": "C2/c (15)", "stresses_xx_yy_zz_yz_xz_xy_GPa_tension_positive": [0.0, 0.0, -0.01, 0.0, 20.0, 0.0], "bonds_in_the_cell_with_their_lengths_unstrained_and_here_ang": ["4 Ru–Al: 2.57 to 2.79", "2 Ru–Al: 2.62 to 2.83", "2 Al–Al: 2.60 to 2.78", "4 Ru–Al: 2.72 to 2.76", "2 Al–Al: 2.73 to 2.73", "4 Al–Al: 2.67 to 2.66", "2 Al–Al: 2.60 to 2.58", "4 Ru–Al: 2.57 to 2.50", "2 Ru–Al: 2.62 to 2.54", "4 Ru–Al: 2.72 to 2.61"], "new_neighbours_ang": ["4 Al–Al: 2.87"], "structure": {"cell_ang": [[-0.922, -4.054, -4.471], [1.387, 0.0, -4.471], [2.309, -4.054, 0.0]], "atoms_ang": ["Ru 0.000 0.039 0.000", "Ru 2.081 -6.120 -6.707", "Al 1.387 -2.502 -4.471", "Al 1.387 -5.237 -4.471", "Al 0.694 -3.578 -2.236", "Al 0.694 -0.843 -2.236"]}}, "gaps_there_on_HSE06's_mesh_eV": {"HSE06": 0.0, "r2SCAN": 0.0}, "run_times": ["r²SCAN relaxation of the crystal, in VASP (6 atoms): 1,111 s on 16 vCPUs (AMD EPYC).", "r²SCAN relaxations along the path, in VASP, 3 runs (6 atoms): 1,262 to 1,278 s each on 16 vCPUs (AMD EPYC).", "r²SCAN single point at the peak, and a trial of moments, in VASP (6 atoms): 712 s on 16 vCPUs (AMD EPYC).", "HSE06 single point at the peak, in VASP (6 atoms): 302 s on 32 vCPUs (AMD EPYC).", "r²SCAN single point at the peak, in VASP (6 atoms): 37 s on 16 vCPUs (AMD EPYC).", "r²SCAN phonons and stiffness of the unstrained crystal, in VASP (36 atoms): 3,936 s on 32 vCPUs (AMD EPYC).", "r²SCAN phonons and stiffness of the strained crystal, in VASP, 3 runs (36 atoms): 4,614 to 5,847 s each on 32 vCPUs (AMD EPYC, Intel Xeon).", "PBEsol relaxation of the crystal, in VASP (6 atoms): 169 s on 16 vCPUs (AMD EPYC).", "PBEsol relaxations along the path, in VASP (6 atoms): 802 s on 16 vCPUs (AMD EPYC).", "RPBE relaxation of the crystal, in VASP (6 atoms): 170 s on 16 vCPUs (AMD EPYC).", "RPBE relaxations along the path, in VASP, 2 runs (6 atoms): 474 to 1,368 s each on 16 vCPUs (AMD EPYC)."]}